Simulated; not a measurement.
{"formula": "Rb4RhGeCl12", "space_group": "P4/mmm", "property": "magnetic ground state among collinear orders", "method": {"name": "r²SCAN+rVV10", "program": "dft", "known_error": "On insulators without a U in our tests, it told rightly whether a magnet has a net moment or is an antiferromagnet in 124 of 135, missed measured ordered moments by 0.4 μB on average, and gave an order to 9 of 22 that really have none. Its competing phases and elements may have used any of our builds. Put on one zero, their energies agreed within 0.13 meV per atom in nine of ten, but about one magnetic run in fifty ended in another state."}, "notes": ["The moments are spins alone, and a site's is that within a sphere whose radius is about 0.4 of its atom's shortest bond. That holds only a third to three quarters of a 4d or 5d ion's spin.", "A label such as Cl3 counts that element's sites, in the structure's order.", "Without a U, the gap in r²SCAN+rVV10 of a compound with moments on an open d shell can be several times too narrow."], "caution": "Some of these results are doubtful; see the notes after them.", "structure": {"cell": {"a": 6.862, "c": 10.001}, "sites": [["Rb", "4i", 0, 0.5, 0.2522], ["Rh", "1a", 0, 0, 0], ["Ge", "1d", 0.5, 0.5, 0.5], ["Cl", "2g", 0, 0, 0.2352], ["Cl", "2h", 0.5, 0.5, 0.268], ["Cl", "4j", 0.2385, 0.2385, 0], ["Cl", "4k", 0.263, 0.263, 0.5]], "relaxed_in": "r²SCAN+rVV10", "starting_structure": "a guess, made by putting other elements into another crystal's structure, and relaxing or resizing it with learned potentials"}, "values": {"magnetic_order": "antiferromagnetic", "kind_of_order_is_decided_in_this_method": true, "net_moment_μB_per_formula_unit": 0.0, "site_moments_μB": {"Rh": [0.61, -0.61], "Cl3": [0.05, -0.05]}, "list_of_orders": [{"order": "the ground state's order (spins opposed in all of the Rh–Rh pairs at 6.86 Å and all at 10.00 Å)", "energy_meV_per_magnetic_atom": -12.5}, {"order": "spins opposed in all of the Rh–Rh pairs at 6.86 Å and none at 10.00 Å", "energy_meV_per_magnetic_atom": -12.5}, {"order": "spins opposed in half of the Rh–Rh pairs at 6.86 Å and none at 10.00 Å", "energy_meV_per_magnetic_atom": -6.2}, {"order": "spins opposed in half of the Rh–Rh pairs at 6.86 Å and all at 10.00 Å", "energy_meV_per_magnetic_atom": -6.2}, {"order": "parallel spins", "energy_meV_per_magnetic_atom": 0}]}, "ground_state": {"method": "r²SCAN+rVV10", "program": "dft", "energy_above_hull_meV_per_atom": 0}, "notes_on_the_results": {"notes": ["By their coarse meshes of k-points, the list's energies can be several meV off.", "Spins are opposed in all of the Rh–Rh pairs at 6.86 Å and in none at 9.70 Å. The spins form alternating (111) layers, 4.4 Å apart. With its spins parallel, the net moment is 1.00 μB per formula unit, which counts the spin outside the spheres too.", "This is the lowest state found from nine collinear starts. The list's distances and energies, per Rh, are from rougher runs with fewer k-points, on the structure relaxed from parallel spins. With the full k-points, and relaxed only where that promised a gain, this state lies 13.0 meV per Rh below parallel spins. Relaxing this order promised next to no gain, so its structure is the one to which the parallel start relaxed. The list leaves out further states, from +0.1 up. In the list, the state at 0 is a metal.", "The ground state leaves out spin–orbit coupling, which is strong on Rh, and can change or remove the moments, and with them the order and any gap."]}}